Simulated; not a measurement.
{"reaction": "Pt(acac)2 + SiH4 → PtH(SiH3)(acac)2", "what": "Oxidative addition in the gas: the metal inserts into the Si–H bond of SiH4.", "abbreviations": {"acac": "acetylacetonate, C5H7O2"}, "about": "One reaction of two uncharged molecules in the gas. The first is a precursor for atomic layer or chemical vapour deposition, a fragment of one or the product of its earlier exchanges, and the other a co-reactant, etchant, by-product or radical that it may meet. Such reactions run where doses overlap, and are only analogues of those on a surface. The reaction was listed by rule, so the same pair may react faster in another way, and its molecules may never have been made. Each is taken as a monomer, though some, such as BH3 and many of Al's, dimerise. Formulas show which atoms are joined, and no multiple bonds.", "method": {"program": "PySCF 2.15.1, in Gaussian basis sets with density fitting. Elements beyond Kr have scalar-relativistic core potentials, and lighter ones no relativity.", "search": "The learned potential OrbMol-v2 searched each molecule's shapes, conformers and spins. It sought the path from random guesses with the bonds half made, and by drawing the free molecules together, and followed each saddle down on both sides. Isomers of one complex are taken to interconvert freely.", "structures": "The lowest few forms of each molecule and the lowest path's saddles were relaxed in ωB97X-D3(BJ), in def2-TZVP with def2-SVP on C and H. So were that path's intermediates, and the reactants' complex and the deepest one where the potential binds them by over 34 kJ/mol, in one whole spin. That functional also gave the harmonic vibrations (by finite differences), the dipoles, the Mayer bond orders and the Hirshfeld charges, whose free atoms are spherical, spin-restricted Hartree–Fock ones.", "energies": "Single points on those structures in def2-TZVPD, with no counterpoise correction. ωB97M-V is the main method, and each molecule has the spin that is lowest in it. Open shells are unrestricted, and so is a singlet saddle, pair's complex or molecule with a partly filled d shell, where ωB97X-D3(BJ) finds that lower. Those states were tested for stability only in that functional, from which the others start. The d⁰ molecules of Cr, Ru and Os were tested too, unless a doubt says otherwise, but are taken as open shells only where all four functionals prefer that by 8 kJ/mol or more, since exact exchange favours it. Other singlet molecules are restricted and untested. r²SCAN has no exact exchange, and usually puts barriers too low. Spin–orbit coupling is left out, but for the levels of free O, OH and halogen atoms, which are from separate first-order PBE0 runs in our DFT code.", "thermal_terms": "Ideal gases at 1 bar, of rigid rotors with unscaled harmonic vibrations, each in one conformer. The entropy of modes under about 100 cm⁻¹ is damped by Grimme's formula. All the methods share these terms.", "rates": "Transition-state theory from the free reactants over each saddle, with Eckart's tunnelling. That is in series with their meeting, as hard spheres 5 Å across, and with the products' parting, by detailed balance with such a meeting (or for a single product, with its falling apart at kT/h). They're forward rates, in the limit of high pressure, with any complex in a steady state. An error of 10 kJ/mol changes one eightfold at 300 °C. The shared entropies' error can be tenfold too, and isn't in the spread."}, "known_errors": ["Against measurements on small molecules, ωB97M-V missed three of our five marks. Its reaction enthalpies are off by 7 kJ/mol on average (8%) in 27 cases with no transition metal, which passed, and by 20 (24%) in 14 with one, which missed. Its 16 rates of abstraction are off threefold on average, which passed. Its 12 other rates are off twentyfold, and their changes between like cases by 106%, which missed. The worst are its only two of transition metals: Ti(NMe2)4 with NH3 is ten million times too slow, for no known reason, and Fe(CO)4 with H2, which changes spin, 20,000 times too fast. Its 20 activation energies are off by 7 kJ/mol (42%), which missed. In that order CCSD(T), which lacks that Ti case, is off by 6%, 16%, elevenfold, eightfold and 21%. Four more cases have no calculated rate. Nearly all the rates are of silanes and germanes, and none is of Mo, W, Ru, Rh or Ir, nor of an exchange between centres, a silylation, an addition to an oxo or a transfer of O.", "In 47 random cases with a rate, most of them small, a separate search from other random starts gave one over ten times higher in 1 (2%), by 300,000 times, and over ten times lower in 2.", "DFT refines only the potential's lowest saddle for a stage, unless that fails. "], "molecules": {"Pt(acac)2": {"spin": "singlet", "charges_e": ["Pt +0.34"], "dipole_D": 0.0, "symmetry_number": 4}, "SiH4": {"spin": "singlet", "reacting_bonds": ["Si–H 1.48 Å, order 0.96"], "charges_e": ["Si +0.29"], "dipole_D": 0.0, "symmetry_number": 12}, "PtH(SiH3)(acac)2": {"spin": "singlet", "reacting_bonds": ["Pt–Si 2.30 Å, order 1.01", "Pt–H 1.54 Å, order 0.87"], "charges_e": ["Pt +0.47"], "dipole_D": 3.11, "symmetry_number": 1}}, "the_parted_bond_in_the_product": "Si–H 2.56 Å, order 0.09", "reaction_enthalpy_at_298_K_kJ_mol": {"ωB97M-V": -31.1, "PW6B95-D3(BJ)": -22.7, "PBE0-D3(BJ)": -38.6, "r²SCAN-D4": -53.8, "range": "31.1 kJ/mol, 85% of their mean size", "signs": "agree"}, "of_which_zero_point_kJ_mol": 7.0, "reaction_entropy_at_298_K_J_mol_K": -118.4, "ωB97M-V_reaction_free_energy_at_1_bar_kJ_mol": {"100 °C": 13.9, "200 °C": 26.8, "300 °C": 39.6, "400 °C": 52.3}, "paths": [{"whole_spin": "singlet", "tries": 232, "path": "The lowest found. A lower one may exist.", "stages": [{"saddle_between": "the reactants' complex and the product, by descents in DFT", "imaginary_mode_cm-1": "288i", "enthalpy_over_the_free_reactants_at_298_K_kJ_mol": {"ωB97M-V": 109.3, "PW6B95-D3(BJ)": 110.8, "PBE0-D3(BJ)": 105.0, "r²SCAN-D4": 101.8, "range": "9.0 kJ/mol, 8% of their mean size", "signs": "agree"}, "of_which_zero_point_kJ_mol": 0.1, "entropy_at_298_K_J_mol_K": -112.5, "parting": ["Si–H 1.55 Å, order 0.77"], "forming": ["Pt–Si 2.63 Å, order 0.37", "Pt–H 1.90 Å, order 0.21"], "charge_on_the_first_reactants_atoms_e": 0.04, "structure_Å": "Pt 0.00 0.00 0.00; C 1.68 0.10 3.91; H 2.12 -0.67 4.55; H 2.42 0.90 3.72; H 0.82 0.56 4.42; C 1.22 -0.46 2.59; O 0.69 0.42 1.82; C 1.38 -1.82 2.31; H 1.86 -2.42 3.08; C 0.98 -2.49 1.14; C 1.20 -3.98 1.02; H 1.80 -4.18 0.12; H 1.71 -4.40 1.90; H 0.23 -4.48 0.89; O 0.41 -1.97 0.13; C -3.57 2.83 -0.37; H -3.75 2.93 0.71; H -4.51 2.58 -0.89; H -3.21 3.80 -0.76; C -2.50 1.79 -0.61; O -1.78 1.47 0.36; C -2.39 1.28 -1.95; H -3.10 1.70 -2.67; C -1.60 0.24 -2.43; C -1.78 -0.23 -3.85; H -2.05 -1.29 -3.84; H -0.82 -0.13 -4.39; H -2.55 0.34 -4.38; O -0.68 -0.43 -1.81; Si 1.82 1.58 -1.08; H 2.85 1.04 -0.16; H 2.15 3.01 -1.31; H 0.39 1.79 -0.50; H 1.83 0.89 -2.39"}]}], "rates": {"°C": [100, 200, 300, 400], "log10_rate_constant_cm3_per_molecule_and_s": {"ωB97M-V": [-27.7, -24.4, -22.2, -20.7], "PW6B95-D3(BJ)": [-27.9, -24.5, -22.3, -20.8], "PBE0-D3(BJ)": [-27.1, -23.9, -21.8, -20.3], "r²SCAN-D4": [-26.6, -23.6, -21.5, -20.1], "range": [1.3, 0.9, 0.8, 0.7]}, "ωB97M-V_log10_chance_per_collision": [-18.3, -15.0, -12.9, -11.4], "ωB97M-V_limited_at_300_°C_by": "a saddle", "ωB97M-V_tunnelling_factor_at_the_highest_saddle": [1.1, 1.0, 1.0, 1.0]}, "doubts": ["A single product has to lose its energy in collisions, so at a reactor's low pressure the rate can be far lower, or the product may fall apart in another way."], "run_times": ["search over shapes, conformers and spins, with the learned potential OrbMol-v2, 2 runs (29 to 34 atoms): 145 to 209 s each on 16 vCPUs (AMD EPYC).", "ωB97X-D3(BJ) relaxations and vibrations, and single points in four functionals, in PySCF (29 atoms): 3,255 s on 16 vCPUs (AMD EPYC).", "search over shapes, conformers and spins, with the learned potential OrbMol-v2 (5 atoms): 13 s on 4 vCPUs (Intel Xeon).", "ωB97X-D3(BJ) relaxations and vibrations, and single points in four functionals, in PySCF (5 atoms): 24 s on 4 vCPUs (AMD EPYC).", "ωB97X-D3(BJ) relaxations and vibrations, and single points in four functionals, in PySCF, 2 runs (34 atoms): 4,154 to 4,807 s each on 32 vCPUs (AMD EPYC).", "search for a reaction's path, with the learned potential OrbMol-v2, 2 runs (34 atoms): 2,898 to 3,275 s each on 16 vCPUs (AMD EPYC).", "ωB97X-D3(BJ) saddle search and vibrations, and single points in four functionals, in PySCF (34 atoms): 9,475 s on 32 vCPUs (AMD EPYC)."]}